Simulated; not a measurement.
{"formula": "RuPdAs6", "space_group": "C2/m", "property": "Bader charges", "method": {"name": "r²SCAN, with Bader's analysis of the density", "program": "our DFT code", "known_error": "In our tests on over 100 crystals, our DFT code's and VASP's mean charges of an element differed by 0.01 e in the median, and by about 0.3 e at most, in perchlorates, where our DFT code's match a calculation with all the electrons."}, "notes": ["A Bader charge is not an oxidation state: in a salt it's usually smaller, and in an alloy it also counts how the atoms share the space.", "Our own script averages the atoms' charges, and gives any maximum of the density on a bond between two like atoms of a non-metal or metalloid to those atoms.", "Electrons between the atoms, as in an electride, count as an atom's unless the density has a maximum there."], "caution": "The crystal's structure or ground state is in some doubt; see the notes after the results.", "structure": {"cell": {"a": 12.101, "b": 8.556, "c": 8.555, "beta": 135.06}, "sites": [["Ru", "4e", 0.25, 0.25, 0], ["Pd", "4f", 0.25, 0.25, 0.5], ["As", "4i", 0.1441, 0, 0.5002], ["As", "4i", 0.1463, 0, 0.8044], ["As", "8j", 0.0051, 0.3495, 0.86], ["As", "8j", 0.1505, 0.3546, 0.6555]], "relaxed_in": "r²SCAN", "starting_structure": "a guess, made by putting other elements into another crystal's structure, and relaxing or resizing it with learned potentials"}, "values": {"mean_charges_e": {"Ru": 0.02, "Pd": -0.12, "As": 0.02}, "mean_basin_volumes_Å3": {"Ru": 16.9, "Pd": 17.6, "As": 20.1}}, "ground_state": {"method": "r²SCAN", "program": "our DFT code", "energy_above_hull_meV_per_atom": 0, "magnetic_order": "none"}, "notes_on_the_results": {"notes": ["The remaining notes are on the crystal's structure and ground state.", "The ground state's bands, in r²SCAN, touch or overlap only slightly, and that functional can close a real gap."]}, "run_times": {"this_property": ["Our DFT code, r²SCAN single point with Bader charges (16 atoms, 256 k-points): 24 s on 16 vCPUs (AMD EPYC)."]}}